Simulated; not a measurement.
{"formula": "Ba2La2Si4O13", "space_group": "P-1", "property": "effective masses", "method": {"name": "r²SCAN without spin–orbit coupling or phonons, as the bare bands' conductivity masses, averaged over each edge's carriers at 300 K", "program": "The DFT code and BoltzTraP2 26.3.1"}, "notes": ["A carrier's mass is the harmonic mean over directions.", "The distance to the next band is the least at one k-point, among the states within 0.1 eV of the edge.", "A density-of-states mass gives the effective density of states at 300 K, and can lie under the conductivity mass where a band isn't parabolic.", "Values are capped at 50 mₑ. A heavier mass is only rough, and the interpolation's noise can make it far too light.", "Coordinates of k are in the reciprocal axes of the conventional cell.", "The remaining notes are on the crystal's structure and ground state.", "The gap in r²SCAN is typically 20 to 30% too narrow, by our tests."], "caution": "Some of these results are doubtful; see the notes after them.", "structure": {"cell": {"a": 6.737, "b": 8.986, "c": 10.232, "alpha": 86.69, "beta": 73.51, "gamma": 86.55}, "sites": [["Ba", "2i", 0.2231, 0.3326, 0.0573], ["Ba", "2i", 0.2442, 0.172, 0.4222], ["La", "2i", 0.1883, 0.8906, 0.1039], ["La", "2i", 0.3087, 0.6218, 0.3989], ["Si", "2i", 0.1118, 0.4316, 0.6753], ["Si", "2i", 0.1986, 0.8773, 0.6563], ["Si", "2i", 0.3214, 0.6138, 0.8221], ["Si", "2i", 0.3933, 0.0599, 0.8129], ["O", "2i", 0.0164, 0.43, 0.3771], ["O", "2i", 0.0247, 0.7151, 0.2982], ["O", "2i", 0.0277, 0.1092, 0.2387], ["O", "2i", 0.1597, 0.4807, 0.8169], ["O", "2i", 0.1717, 0.0885, 0.9255], ["O", "2i", 0.193, 0.8739, 0.5009], ["O", "2i", 0.2094, 0.6818, 0.9666], ["O", "2i", 0.3341, 0.4021, 0.5621], ["O", "2i", 0.3314, 0.726, 0.6871], ["O", "2i", 0.3468, 0.0152, 0.6679], ["O", "2i", 0.4489, 0.4567, 0.1999], ["O", "2i", 0.4749, 0.0762, 0.1344], ["O", "2i", 0.4726, 0.7927, 0.2081]], "relaxed_in": "r²SCAN", "starting_structure": "a guess, made by putting other elements into another crystal's structure, and relaxing or resizing it with learned potentials"}, "values": {"electron_mass_mₑ": "over 50", "electron_masses_by_direction_mₑ": {"along a": "over 50", "at 4° from the normal to the ac plane": "over 50", "at 7° from the normal to the ab plane": "over 50"}, "electron_density_of_states_mass_mₑ": 24, "effective_density_of_conduction_states_at_300_K_per_cm3": 2.9e+21, "conduction_bottom_at": "Γ", "distance_to_the_next_conduction_band_eV": 0.03, "hole_mass_mₑ": 20, "hole_masses_by_direction_mₑ": {"at 11° from [101]": 13, "at 27° from [10−1]": 20, "at 18° from the normal to the ac plane": 40}, "hole_density_of_states_mass_mₑ": 12, "effective_density_of_valence_states_at_300_K_per_cm3": 1.1e+21, "valence_top_at": "near k = (0.33, 0, −0.17)", "distance_to_the_next_valence_band_eV": 0.03}, "ground_state": {"method": "r²SCAN", "program": "dft", "energy_above_hull_meV_per_atom": 0, "magnetic_order": "none"}, "notes_on_the_results": {"notes": ["The conduction band comes within 0.02 eV of its bottom at a point near k = (0.33, 0, −0.17) too.", "Electrons, whose edge lies at Γ: 200 mₑ along a, 440 at 4° from the normal to the ac plane and 1300 at 7° from the normal to the ab plane, with a harmonic mean of 380. Their band comes within 0.02 eV of that edge at a point near k = (0.33, 0, −0.17), where the gap counts as direct. Their density-of-states mass, with all bands and valleys, is 24.0 mₑ. At the edge's own wavevector, the next band lies 0.09 eV higher. Among the states within 0.1 eV of the edge, that vertical distance falls to about 0.03 eV.", "HSE06 puts the valence top near k = (0.39, 0.04, −0.17), so the holes' masses may differ from these.", "With spin–orbit coupling the conduction bottom is at a point near k = (0, 0, 0.33), so the electrons' masses may differ from these."], "on_the_method": {"known_error": "We have no test on bands as narrow as its electrons' and holes', whose masses depend strongly on the functional, and whose real carriers often hop as small polarons."}}, "run_times": {"this_property": ["r²SCAN single point with band energies, 6 runs (42 atoms, 18 k-points): from 11 s (bands at 2 k-points) to 1.7 min (bands at 320 k-points) on 16 vCPUs (AMD EPYC), summing to 5.0 min.", "BoltzTraP2, band interpolation and Boltzmann transport (42 atoms, 34 bands, 271 irreducible k-points): 14 s on 4 vCPUs (AMD EPYC).", "Together these used 81 vCPU-minutes."]}}